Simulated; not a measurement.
{"property": "binding of a point defect to a dislocation", "host": "W", "host_structure": "bcc", "dislocation": "1/2⟨111⟩ screw dislocation", "burgers_vector": "1/2⟨111⟩, 2.73 Å long", "line": "⟨111⟩", "defect": "Zr in place of W", "series": ["Substitutes for W, and its vacancy, at the 1/2⟨111⟩ screw dislocation in W, by defect", "Zr in place of W at the dislocations of W, by dislocation", "Substitutional Zr at the 1/2⟨111⟩ screw dislocation in bcc elements, by host"], "definition": "The defect's energy in the perfect crystal less that at its best place found at the core, each over the same cell without it, so that a positive value means attraction. The defect is defined by the atoms added and removed, and may take any shape.", "cell": "A periodic cell of 693 atoms, 8.2 Å long along the line, has two straight dislocations of opposite sign. Each lies 24 Å from the nearest other, and the cell was strained to cancel its mean normal stresses across the line, which leaves shear stresses of up to 0.2 GPa. One dislocation takes the defect.", "method": "Plane-wave PAW DFT in our DFT code, at 0 K, with no vibrations or spin–orbit coupling. Every run has a cutoff of 330 eV (the middle of its fade, and below the program's default for many elements), with our DFT code's larger frozen core for W, and Gaussian smearing of 0.25 eV. PBEsol relaxed the structures, at its own lattice. The values in r²SCAN and RPBE are single points on those, scaled to each one's own volume. Each supercell's energy follows our DFT code's search for lower electronic states, magnetic ones included. The reference is a perfect supercell of 216 atoms with the same length along the line. Forces are under 0.02 eV/Å, with the atoms over 11 Å across the line from the defect held, on a 1×1×2 k-mesh that is shifted by a quarter step. Half-shifted meshes of 2×2×8 and 3×3×8 in the two cells, run from the same moments with no new search, change PBEsol's binding by +0.05 eV, which is added to each method's value. They also decide between places within 0.08 eV.", "search": "At the core the learned potential PET-MAD made 22 relaxations, from unlike sites and from random leaps. DFT relaxed 4 structures: the lowest of those and some sites picked for their strain or bonding. The perfect crystal was searched likewise, with 1 in DFT.", "known_errors": "This kind of calculation narrowly missed its check against measurements. r²SCAN gave 9 of 13 bindings within a factor of 1.5 (median error 18%), while H in Al, N in Fe, O in Ta and Ag in Al were 36 to 70% too weak. Differences between like cases had 13 of 16 signs right, but a median error of 53%, where 50% was allowed. That covers only the hosts Al, Fe, Ni, Cu, Ag, Ta and W. In a test with embedded-atom potentials, this cell bound a vacancy 0% more strongly in W and 6% more strongly in Fe than a cell over twice as wide. In 5 DFT repeats, a line at least half as long again changed the binding by 0.015 eV (3%) on average. In 11 random cases, a search twice as wide and from another seed changed none by over 0.03 eV (3%). On nine bindings in Al, Cu, Mo and W, eight of them in smaller cells, r²SCAN in VASP differed by 0.012 eV (2%) on average, and by at most 0.035 eV (9%). On 27 in Al, Nb and Ta it differed by 0.029 eV (4%) on average, and most for Fe, whose moments differed too: by 0.12 eV (14%) in Ta, and by 0.23 eV in Nb, where our DFT code found no binding. In 58 tests of r²SCAN, PBEsol and RPBE on small cells, these settings gave forces within 0.5% of those at 600 eV with the default cores.", "binding_energy_eV": {"PBEsol": 0.12, "RPBE": 0.13}, "by_place": {"about": "PBEsol's binding at each unlike place that it relaxed, on the relaxations' mesh, plus the finer meshes' change of the best place's binding. So the other rows can be 0.1 eV off.", "columns": ["x from the core's middle (Å)", "y", "the clean site's volume (% over the crystal's)", "nearest atoms", "binding (eV)"], "rows": [[0.0, 1.4, 3.4, "12 W at 2.72–3.21 Å", 0.12], [2.6, 1.4, 1.4, "12 W at 2.72–3.25 Å", 0.15], [-12.9, -12.0, 0.1, "14 W at 2.77–3.18 Å", 0.06, "between the dislocations"], [-14.2, -9.7, 0.1, "14 W at 2.76–3.19 Å", 0.05]]}, "structures_in_PBEsol": {"about": "Of the main states. Atoms are given in Å from the guest, with z along the line, and at the core y normal to {110}. The crystal's nearest neighbours are 2.73 Å apart. A Löwdin charge depends on its basis, and suits only a comparison of the two places.", "clean_core": {"atoms_unlike_the_crystal's_by_common_neighbour_analysis_in_2.73_ang_of_line": {"other": 3}}, "at_the_core": {"ang_from_the_core's_middle": 1.5, "clean_site's_Voronoi_volume_percent_over_the_crystal's": 3.4, "nearest_atoms": "12 W at 2.72–3.21 Å", "ang_off_its_site": 0.02, "host_atoms_that_moved_over_0.3_bonds": 0, "Lowdin_charge_e": -0.08, "moment_added_to_the_cell_muB": 0.0, "atoms": ["Zr 0.00 0.00 0.00", "W -2.69 0.01 -0.44", "W 2.69 0.01 0.44", "W 0.03 0.03 -2.80", "W -0.03 0.03 2.81", "W -1.34 -2.31 -0.90", "W 1.35 -2.31 0.91", "W -1.32 2.28 1.08", "W 1.32 2.28 -1.08", "W -1.30 2.27 -1.67", "W 1.30 2.27 1.67", "W 1.32 -2.28 -1.83", "W -1.32 -2.28 1.84", "W 2.64 0.01 -2.29", "W -2.64 0.01 2.29"]}, "in_the_perfect_crystal": {"nearest_atoms": "14 W at 2.77–3.17 Å", "ang_off_its_site": 0.0, "host_atoms_that_moved_over_0.3_bonds": 0, "Lowdin_charge_e": -0.08, "moment_added_to_the_cell_muB": 0.0, "atoms": ["Zr 0.00 0.00 0.00", "W -2.61 0.00 -0.92", "W 0.00 0.00 2.77", "W 2.61 0.00 0.92", "W 0.00 0.00 -2.77", "W -1.31 2.26 0.92", "W -1.31 -2.26 0.92", "W 1.31 -2.26 -0.92", "W 1.31 2.26 -0.92", "W 1.30 2.24 1.83", "W -2.59 0.00 1.83", "W -1.29 2.24 -1.83", "W -1.29 -2.24 -1.83", "W 2.59 0.00 -1.83", "W 1.29 -2.24 1.83"]}}, "run_times": ["PBEsol relaxation of the host alone in the dipole's cell, with a search for lower electronic states, in our DFT code (693 atoms): 180 s on one H200.", "a search of a defect's sites and shapes, with the learned potential PET-MAD, 2 runs (216 to 693 atoms): 64 to 66 s each on 16 vCPUs (AMD EPYC).", "PBEsol relaxation of the defect in the dipole's cell, with a search for lower electronic states, in our DFT code, 4 runs (693 atoms): 165 to 176 s each on one H100.", "PBEsol single point of the host alone in the dipole's cell, on a finer mesh, in our DFT code (693 atoms): 131 s on one H100.", "PBEsol single point of the defect in the dipole's cell, on a finer mesh, in our DFT code, 2 runs (693 atoms): 128 to 132 s each on one H100.", "r²SCAN single point of the defect in the dipole's cell, with a search for lower electronic states, in our DFT code (693 atoms): 268 s on one H100.", "r²SCAN single point of the host alone in the dipole's cell, with a search for lower electronic states, in our DFT code (693 atoms): 254 s on one H200.", "RPBE single point of the defect in the dipole's cell, with a search for lower electronic states, in our DFT code (693 atoms): 151 s on one H100.", "RPBE single point of the host alone in the dipole's cell, with a search for lower electronic states, in our DFT code (693 atoms): 140 s on one H200.", "PBEsol relaxation of the host alone in the perfect supercell, with a search for lower electronic states, in our DFT code (216 atoms): 1,036 s on 8 vCPUs (AMD EPYC).", "PBEsol relaxation of the defect in the perfect supercell, with a search for lower electronic states, in our DFT code (216 atoms): 937 s on 8 vCPUs (AMD EPYC).", "PBEsol single point of the host alone in the perfect supercell, on a finer mesh, in our DFT code (216 atoms): 25 s on one H200.", "PBEsol single point of the defect in the perfect supercell, on a finer mesh, in our DFT code (216 atoms): 24 s on one H100.", "r²SCAN single point of the defect in the perfect supercell, with a search for lower electronic states, in our DFT code (216 atoms): 1,762 s on 8 vCPUs (AMD EPYC).", "r²SCAN single point of the host alone in the perfect supercell, with a search for lower electronic states, in our DFT code (216 atoms): 1,299 s on 8 vCPUs (AMD EPYC).", "RPBE single point of the defect in the perfect supercell, with a search for lower electronic states, in our DFT code (216 atoms): 1,074 s on 8 vCPUs (AMD EPYC).", "RPBE single point of the host alone in the perfect supercell, with a search for lower electronic states, in our DFT code (216 atoms): 767 s on 8 vCPUs (AMD EPYC)."]}